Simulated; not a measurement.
{"series": "Ordered monolayers: R = 1H,1H,2H,2H-perfluorohexyl; bare Ru(0001); 3.17 molecules per nm²", "what_changes": "the head", "about": "These values are gathered from the members' own records, and the series may have further members that aren't given here. A pair of members is compared in the methods that have both. The methods disagree on it if two put it in opposite orders, each by more than any stated margin, and it's otherwise too close to tell if one is within that margin. Signs are counted likewise. A percentage is null where the mean size is within the margin. Agreement between methods doesn't show that they're right.", "quantities": [{"quantity": "the energy of the equation, per molecule, in eV", "methods_and_checks": ["Plane-wave PAW DFT in VASP 6.6.1, at 0 K with no vibrations. rev-vdW-DF2 relaxed the structures, and r²SCAN+rVV10, optB88-vdW and BEEF-vdW are single points on those. These calculations missed our marks against measured monolayers, as their changes of work function are off by 69 to 87%, mostly too negative, and their energies are unchecked. A second, harder search of 55 random layers found a packing over 0.1 eV lower for 3 of them, by up to 0.3 eV (16%). It moved their changes of work function, which depend strongly on the packing, by about 0.14 eV (12%) on average, and by up to 1.6 eV."], "members": [{"member": "R–COOH → RCOO* + ½ H₂", "rev-vdW-DF2": -1.7, "r²SCAN+rVV10": -1.96, "optB88-vdW": -1.99, "BEEF-vdW": -1.46}, {"member": "R–PO(OH)₂ → RPO₃H* + ½ H₂", "rev-vdW-DF2": -2.42, "r²SCAN+rVV10": -2.85, "optB88-vdW": -2.76, "BEEF-vdW": -1.91}, {"member": "R–SH → RS* + ½ H₂", "rev-vdW-DF2": -2.61, "r²SCAN+rVV10": -2.9, "optB88-vdW": -2.77, "BEEF-vdW": -2.24}], "agreement": {"margin": 0.1, "all methods": {"on_each_member's_sign": {"agree": 3, "disagree": 0}, "on_each_pair's_order": {"agree": 2, "disagree": 0, "too_close_to_tell": 1}}, "r²SCAN+rVV10 against rev-vdW-DF2": {"on_each_member's_sign": {"agree": 3, "disagree": 0}, "on_each_pair's_order": {"agree": 2, "disagree": 0, "too_close_to_tell": 1}, "mean_difference": -0.327, "mean_absolute_difference_as_percent_of_the_mean_size": 14.6, "mean_absolute_difference_in_changes_between_members_as_percent_of_their_mean_size": 18.7}, "optB88-vdW against rev-vdW-DF2": {"on_each_member's_sign": {"agree": 3, "disagree": 0}, "on_each_pair's_order": {"agree": 2, "disagree": 0, "too_close_to_tell": 1}, "mean_difference": -0.263, "mean_absolute_difference_as_percent_of_the_mean_size": 11.7, "mean_absolute_difference_in_changes_between_members_as_percent_of_their_mean_size": 19.8}, "BEEF-vdW against rev-vdW-DF2": {"on_each_member's_sign": {"agree": 3, "disagree": 0}, "on_each_pair's_order": {"agree": 3, "disagree": 0}, "mean_difference": 0.373, "mean_absolute_difference_as_percent_of_the_mean_size": 16.6, "mean_absolute_difference_in_changes_between_members_as_percent_of_their_mean_size": 29.7}}}, {"quantity": "the change of work function, in eV", "methods_and_checks": ["Plane-wave PAW DFT in VASP 6.6.1, at 0 K with no vibrations. rev-vdW-DF2 relaxed the structures, and r²SCAN+rVV10, optB88-vdW and BEEF-vdW are single points on those. These calculations missed our marks against measured monolayers, as their changes of work function are off by 69 to 87%, mostly too negative, and their energies are unchecked. A second, harder search of 55 random layers found a packing over 0.1 eV lower for 3 of them, by up to 0.3 eV (16%). It moved their changes of work function, which depend strongly on the packing, by about 0.14 eV (12%) on average, and by up to 1.6 eV."], "members": [{"member": "R–COOH → RCOO* + ½ H₂", "rev-vdW-DF2": 0.53, "r²SCAN+rVV10": 0.54, "optB88-vdW": 0.59, "BEEF-vdW": 0.72}, {"member": "R–PO(OH)₂ → RPO₃H* + ½ H₂", "rev-vdW-DF2": -0.45, "r²SCAN+rVV10": -0.44, "optB88-vdW": -0.41, "BEEF-vdW": -0.26}, {"member": "R–SH → RS* + ½ H₂", "rev-vdW-DF2": -0.16, "r²SCAN+rVV10": -0.14, "optB88-vdW": -0.11, "BEEF-vdW": 0.03}], "agreement": {"margin": 0.3, "all methods": {"on_each_member's_sign": {"agree": 1, "disagree": 0, "too_close_to_tell": 2}, "on_each_pair's_order": {"agree": 2, "disagree": 0, "too_close_to_tell": 1}}, "r²SCAN+rVV10 against rev-vdW-DF2": {"on_each_member's_sign": {"agree": 2, "disagree": 0, "too_close_to_tell": 1}, "on_each_pair's_order": {"agree": 2, "disagree": 0, "too_close_to_tell": 1}, "mean_difference": 0.0133, "mean_absolute_difference_as_percent_of_the_mean_size": 3.5, "mean_absolute_difference_in_changes_between_members_as_percent_of_their_mean_size": 1.0}, "optB88-vdW against rev-vdW-DF2": {"on_each_member's_sign": {"agree": 2, "disagree": 0, "too_close_to_tell": 1}, "on_each_pair's_order": {"agree": 2, "disagree": 0, "too_close_to_tell": 1}, "mean_difference": 0.05, "mean_absolute_difference_as_percent_of_the_mean_size": 13.2, "mean_absolute_difference_in_changes_between_members_as_percent_of_their_mean_size": 2.0}, "BEEF-vdW against rev-vdW-DF2": {"on_each_member's_sign": {"agree": 1, "disagree": 0, "too_close_to_tell": 2}, "on_each_pair's_order": {"agree": 2, "disagree": 0, "too_close_to_tell": 1}, "mean_difference": 0.19, "mean_absolute_difference_as_percent_of_the_mean_size": 50.0, "mean_absolute_difference_in_changes_between_members_as_percent_of_their_mean_size": 0.0}}}]}